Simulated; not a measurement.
{"material": "amorphous Al₆₁Si₃₉ oxynitride with 14% N", "family": "silicate, aluminate and oxynitride glasses", "design": {"Al": 61, "Mg": 0, "Sr": 0, "La": 0, "Y": 0, "Sc": 0, "Ta": 0, "Ti": 0, "nitrogen": 14}, "nominal_atomic_percent": {"Al": 23.61, "Si": 15.09, "O": 52.72, "N": 8.58}, "method": "One small cell of this glass, which a learned potential quenched from the melt. r²SCAN in the DFT code relaxed the atoms without spin, in a cell whose volume the potential had set, and HSE06 was run on the result. A gap lies between a cell's highest filled and lowest empty levels at Γ, so tail and defect states count. The formation energy is from the elements' crystals and O₂ and N₂ molecules, with no correction. The quench is many orders of magnitude faster than any real melt's, and the glass has no hydrogen or pores, so a deposited film may be denser or lighter. This composition may crystallise, unmix or lose nitrogen when it is really melted.", "check_against_measurements": "None of these values has been checked against measurements.", "atoms_in_the_cell": {"Al": 18, "N": 6, "O": 42, "Si": 12}, "shows_crystalline_order": false, "formation_energy_ev_per_atom": -2.754, "r2scan_gap_ev": 3.957, "hse06_gap_ev": 4.928, "relaxation": {"converged": true, "steps": 6, "energy_change_ev": -0.083, "largest_force_left_ev_per_angstrom": 0.048}, "structure_from_the_learned_potential": {"cubic_cell_side_angstrom": 9.845, "positions_angstrom": {"Al": [[0.61, 0.521, 6.631], [1.458, 4.184, 4.571], [7.018, 3.572, 0.104], [6.324, 4.147, 7.048], [4.559, 2.152, 8.924], [6.052, 6.38, 9.573], [2.429, 0.145, 9.168], [9.486, 9.028, 3.477], [1.003, 7.778, 1.431], [4.674, 4.486, 4.654], [1.015, 7.836, 7.412], [1.679, 3.288, 7.689], [6.685, 1.685, 5.1], [7.564, 8.052, 1.337], [4.342, 0.549, 3.359], [9.651, 5.59, 6.214], [3.941, 2.312, 5.885], [3.528, 9.051, 6.214]], "N": [[2.085, 9.455, 7.32], [6.747, 9.67, 1.072], [4.568, 5.12, 2.936], [5.602, 3.091, 5.681], [8.22, 2.573, 4.695], [2.047, 5.716, 3.705]], "O": [[7.06, 0.315, 6.101], [4.701, 8.106, 7.052], [0.386, 6.242, 0.361], [4.372, 0.345, 9.33], [0.574, 1.997, 7.458], [3.148, 3.579, 4.979], [0.906, 7.071, 5.738], [8.352, 8.396, 4.584], [2.195, 6.86, 8.312], [6.209, 5.006, 0.847], [7.398, 2.477, 1.348], [3.402, 2.478, 7.569], [1.224, 8.177, 3.224], [8.77, 0.827, 2.808], [9.309, 9.018, 7.014], [3.279, 1.733, 2.743], [6.136, 1.115, 3.414], [2.373, 3.933, 1.764], [9.464, 5.083, 4.479], [8.342, 4.5, 9.233], [0.824, 2.841, 3.628], [1.578, 8.835, 0.242], [5.157, 7.76, 0.049], [2.233, 1.714, 0.169], [3.174, 8.063, 4.845], [6.643, 6.997, 2.35], [5.838, 5.721, 7.967], [1.928, 4.359, 9.037], [6.122, 3.027, 8.48], [4.297, 9.218, 2.085], [4.069, 0.664, 5.203], [7.744, 7.023, 9.685], [0.343, 0.524, 4.8], [4.478, 2.853, 0.646], [1.1, 4.368, 6.368], [7.851, 4.739, 6.258], [5.254, 5.81, 5.626], [7.158, 7.506, 6.658], [2.652, 6.366, 1.114], [7.01, 4.666, 3.532], [9.174, 8.261, 1.86], [9.493, 6.452, 7.775]], "Si": [[9.529, 1.828, 3.998], [3.041, 2.508, 1.36], [6.106, 5.504, 2.458], [5.657, 6.895, 6.725], [2.99, 5.291, 2.386], [7.213, 1.087, 2.092], [5.109, 9.22, 0.692], [7.932, 8.807, 6.072], [8.923, 5.979, 9.215], [8.09, 4.239, 4.662], [1.906, 7.215, 4.406], [1.943, 5.866, 9.514]]}}, "structure_relaxed_by_dft": {"cubic_cell_side_angstrom": 9.845, "positions_angstrom": {"Al": [[0.592, 0.521, 6.653], [1.46, 4.179, 4.565], [7.029, 3.569, 0.122], [6.344, 4.141, 7.048], [4.576, 2.151, 8.925], [6.057, 6.388, 9.554], [2.408, 0.144, 9.169], [9.468, 9.021, 3.507], [0.941, 7.808, 1.422], [4.657, 4.502, 4.652], [1.034, 7.83, 7.416], [1.672, 3.279, 7.712], [6.684, 1.698, 5.089], [7.535, 8.078, 1.328], [4.33, 0.517, 3.368], [9.682, 5.577, 6.219], [3.948, 2.324, 5.882], [3.51, 9.059, 6.207]], "N": [[2.075, 9.452, 7.318], [6.735, 9.698, 1.065], [4.585, 5.097, 2.919], [5.604, 3.109, 5.679], [8.216, 2.586, 4.687], [2.093, 5.712, 3.701]], "O": [[7.066, 0.324, 6.084], [4.689, 8.118, 7.034], [0.404, 6.268, 0.373], [4.361, 0.349, 9.326], [0.564, 2.001, 7.456], [3.148, 3.58, 4.98], [0.922, 7.071, 5.731], [8.332, 8.362, 4.595], [2.209, 6.84, 8.295], [6.225, 5.019, 0.833], [7.388, 2.503, 1.397], [3.418, 2.478, 7.571], [1.205, 8.165, 3.213], [8.761, 0.814, 2.829], [9.303, 9.007, 7.031], [3.304, 1.72, 2.75], [6.128, 1.107, 3.418], [2.374, 3.897, 1.782], [9.493, 5.06, 4.493], [8.366, 4.495, 9.248], [0.838, 2.805, 3.661], [1.541, 8.828, 0.226], [5.164, 7.773, 0.03], [2.223, 1.684, 0.193], [3.164, 8.093, 4.815], [6.606, 7.026, 2.331], [5.814, 5.722, 7.948], [1.908, 4.354, 9.051], [6.149, 3.027, 8.487], [4.288, 9.212, 2.07], [4.078, 0.672, 5.219], [7.756, 7.023, 9.688], [0.294, 0.509, 4.824], [4.478, 2.837, 0.644], [1.129, 4.365, 6.377], [7.849, 4.749, 6.24], [5.227, 5.852, 5.589], [7.139, 7.517, 6.674], [2.733, 6.31, 1.067], [7.053, 4.727, 3.518], [9.135, 8.275, 1.879], [9.511, 6.429, 7.785]], "Si": [[9.52, 1.821, 4.012], [3.045, 2.48, 1.363], [6.112, 5.522, 2.451], [5.64, 6.909, 6.709], [3.006, 5.263, 2.363], [7.211, 1.092, 2.107], [5.103, 9.241, 0.685], [7.927, 8.808, 6.086], [8.938, 5.977, 9.232], [8.101, 4.251, 4.646], [1.914, 7.213, 4.388], [1.958, 5.864, 9.508]]}}, "run_times": ["a learned potential's quench at 7 K/ps in LAMMPS, 4 melts to a run, 4 runs (398 to 403 atoms): 4,124 to 4,232 s each on 4 vCPUs (AMD EPYC).", "a learned potential's quench of 6 small cells in LAMMPS (80 atoms): 254 s on 4 vCPUs (AMD EPYC).", "r²SCAN relaxation, 6 runs (78 to 80 atoms): 12 to 102 s each on 16 vCPUs (AMD EPYC, Intel Xeon).", "r²SCAN single point, 6 runs (78 to 80 atoms): 4 to 14 s each on 16 vCPUs (AMD EPYC, Intel Xeon).", "HSE06 single point, 6 runs (78 to 80 atoms): 18 to 33 s each on 16 vCPUs (AMD EPYC, Intel Xeon)."]}